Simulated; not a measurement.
{"series": "The coherent twin boundary on (1 1 2) in bcc W, by biaxial strain", "what_changes": "the biaxial strain", "about": "These values are gathered from the members' own records, and the series may have further members that aren't given here. A pair of members is compared in the methods that have both. The methods disagree on it if two put it in opposite orders, each by more than any stated margin, and it's otherwise too close to tell if one is within that margin. Signs are counted likewise. A percentage is null where the mean size is within the margin. Agreement between methods doesn't show that they're right.", "quantities": [{"quantity": "the fault's energy, in mJ/m²", "methods_and_checks": [{"for": ["−2% of biaxial strain", "+2% of biaxial strain"], "about": "r²SCAN relaxed a member in the DFT code, with plane waves and PAW, and any other functional is a single point on that structure, scaled to its own volume but for HSE06 and TASK. The strain lies in the fault's plane, and the crystal is free along the normal. Boundaries of this sort haven't been checked against measurements. The effect of strain or of carriers hasn't been checked against measurements."}, {"for": ["none"], "about": "r²SCAN relaxed a member in the DFT code, with plane waves and PAW, and any other functional is a single point on that structure, scaled to its own volume but for HSE06 and TASK. Boundaries of this sort haven't been checked against measurements."}], "members": [{"member": "−2% of biaxial strain", "r2SCAN": 750.0, "PBEsol": 664.0, "RPBE": 635.0, "LDA": 651.0}, {"member": "none", "r2SCAN": 827.0, "PBEsol": 741.0, "RPBE": 704.0, "LDA": 731.0}, {"member": "+2% of biaxial strain", "r2SCAN": 864.0, "PBEsol": 783.0, "RPBE": 739.0, "LDA": 775.0}], "agreement": {"margin": 2.0, "all methods": {"on_each_member's_sign": {"agree": 3, "disagree": 0}, "on_each_pair's_order": {"agree": 3, "disagree": 0}}, "PBEsol against r2SCAN": {"on_each_member's_sign": {"agree": 3, "disagree": 0}, "on_each_pair's_order": {"agree": 3, "disagree": 0}, "mean_difference": -84.3, "mean_absolute_difference_as_percent_of_the_mean_size": 10.4, "mean_absolute_difference_in_changes_between_members_as_percent_of_their_mean_size": 4.4}, "RPBE against r2SCAN": {"on_each_member's_sign": {"agree": 3, "disagree": 0}, "on_each_pair's_order": {"agree": 3, "disagree": 0}, "mean_difference": -121.0, "mean_absolute_difference_as_percent_of_the_mean_size": 14.9, "mean_absolute_difference_in_changes_between_members_as_percent_of_their_mean_size": 8.8}, "LDA against r2SCAN": {"on_each_member's_sign": {"agree": 3, "disagree": 0}, "on_each_pair's_order": {"agree": 3, "disagree": 0}, "mean_difference": -94.7, "mean_absolute_difference_as_percent_of_the_mean_size": 11.6, "mean_absolute_difference_in_changes_between_members_as_percent_of_their_mean_size": 8.8}}}]}